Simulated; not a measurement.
{"material": "P6₃/m Sr₃GaN₃(0001) on P6₃mc ZnS(0001)A [4H polytype]", "family": "junctions of semiconductors and insulators", "design": {"substrate": "ZnS P6_3mc", "film": "Sr3GaN3", "fit": 1}, "method": "One abrupt interface between two stoichiometric slabs in vacuum, at 0 K, with the film strained to the substrate. Indices are on the axes of each space group's standard setting. Each crystal was relaxed beforehand in r²SCAN+rVV10 in VASP. The learned potential PET-MAD ranked its faces and endings, and with D3 chose the arrangement, and but for magnetic metals and some other magnets set the film's thinning and inner displacements and each slab's far face, which DFT holds as they are. r²SCAN+rVV10 in our DFT code (PAW, 480 eV, dipole correction) relaxed up to 6 Å on each side of the interface, and the same atoms of each slab alone, for up to three pairs of endings. The values are those of the pair with the highest work of separation less the cost of its two cuts, which is the potential's less what the bare slabs gain in DFT. A further search with PET-MAD and D3 then tried ZnS(0001)A with a further neutral ending. Its best pair of endings was relaxed in the same way, with its next if that was within 0.5 J/m², unless the potential put them over 1.5 J/m² behind the first search's best. They're ranked against single points of the first search's leading pair on that build, whose relaxed bare film they use where they share it. In that ranking the cuts' costs are from the bare slabs' DFT energies. Any lead of under 0.4 J/m² then counts as a tie, as does one against a further pair that rests on the cost of a slab whose two faces are unlike. Band edges are those of the unstrained bulk crystals in HSE06, plus any spin–orbit shift, lined up by the atoms' potentials in each slab's middle, and followed to the interface along any field there. The spin–orbit shifts of ZnS and Sr₃GaN₃ are from r²SCAN in VASP.", "check_against_measurements": {"summary": "The valence offsets were compared with published measurements on 103 pairs, whatever face was measured, and the conduction offsets on 40, many of them derived from measured gaps. They were 0.91 and 0.93 eV off (root mean square). Half of the valence offsets were within 0.38 eV, but 19 missed by over 1 eV, and the worst by 3.9 eV. Sorted afterwards, those with a face that is said to be made neutral by a partly filled plane, or with a warning of a field, did no better than predicting no change, and those with a gap of over 6 eV were about 1.2 eV off. The work and the dipole are unchecked. About a fifth of the library was added after this comparison: most of its magnets, ordered alloys and semimetals, every crystal of over 24 atoms, and those with Pr, Nd or a noble gas.", "properties": {"valence offset": {"bar": "missed, with a mean error in a change of 0.92 eV, against a bar of 0.35 and 1.76 for predicting no change", "least_change_taken_as_resolved": "0.95 eV"}, "conduction offset": {"bar": "missed, with a mean error in a change of 0.70 eV, against a bar of 0.35 and 1.42 for predicting no change", "least_change_taken_as_resolved": "0.95 eV"}}}, "warnings": ["Nothing tests how far the two crystals would react in time, or whether this interface could be grown. Other faces, endings or oxygen contents can give very different values."], "caution": "Some of these results are doubtful; see the notes after them.", "substrate": {"formula": "ZnS", "space_group": "P6_3mc", "lattice_lengths_A": [3.796, 3.796, 12.425], "face": "(0001)A", "cells_in_the_ending": 4, "outer_planes_before_relaxing": "Zn₃, S₄ at 0.8 Å", "on_the_relaxed_bare_face": "each element's outermost atom lies at a depth of 0.0 Å for Zn and 0.1 Å for S", "hse06_gap_eV": 3.44, "r2scan_rvv10_gap_without_spin_orbit_coupling_eV": 2.74, "spin_orbit_coupling_included": true, "bare_ionisation_energy_eV": 6.15, "bare_electron_affinity_eV": 2.71}, "film": {"formula": "Sr3GaN3", "space_group": "P6_3/m", "lattice_lengths_A": [7.549, 7.549, 5.401], "face": "(0001)", "cells_in_the_ending": 1, "outer_planes_before_relaxing": "Sr₃GaN₃, Sr₃GaN₃ at 2.7 Å", "on_the_relaxed_bare_face": "each element's outermost atom lies at a depth of 0.0 Å for Ga, 0.1 Å for Sr and 0.2 Å for N", "note": "The lattice lengths are the unstrained crystal's, and the bare levels the strained film's.", "hse06_gap_eV": 1.42, "r2scan_rvv10_gap_without_spin_orbit_coupling_eV": 0.84, "spin_orbit_coupling_included": true, "bare_ionisation_energy_eV": 4.12, "bare_electron_affinity_eV": 2.69}, "fit": "1 cell of Sr₃GaN₃(0001) on 4 of ZnS(0001)A, with [1-210] along [11-20], in 49.9 Å² and 127 atoms; the film is strained by +0.6% and +0.6% in the plane and −0.2% along its normal", "values": {"valence_offset_eV": -0.3, "conduction_offset_eV": -2.33, "work_of_separation_J_per_m2": 1.35, "shortest_distance_across_A": 2.12, "interface_dipole_eV": -2.34, "alignment": "staggered (type II), with the lower conduction edge in Sr₃GaN₃ and the higher valence edge in ZnS"}, "standard_errors": {}, "definitions": {"valence_offset_eV": "The film's valence edge less the substrate's.", "conduction_offset_eV": "The film's conduction edge less the substrate's.", "work_of_separation_J_per_m2": "The energy to part the interface into two relaxed slabs, with the film still strained.", "shortest_distance_across_A": "The shortest distance between an atom of the substrate and one of the film.", "interface_dipole_eV": "How far joining raises the film's levels against the substrate's, from where a common vacuum level puts them."}, "search": ["the learned potential PET-MAD, with D3's dispersion, relaxed 32 placings of 2 pairs of endings in its first search and 32 more in its further one, and has a work of separation of 1.42 J/m² for the reported placing", "ZnS(0001)A is made neutral by a partly filled outer plane, and ends, before relaxing and in 4 cells of its face, in Zn₃, S₄ at 0.8 Å", "Sr₃GaN₃ ends, before relaxing and in one cell of its face, in Sr₃GaN₃, Sr₃GaN₃ at 2.7 Å", "this ZnS is the 4H polytype, with four planes of anions to a repeat"], "other_endings": ["in the same functional, on the earlier build, with ZnS ending in S, Zn₄ at 2.3 Å, which ranks 0.46 J/m² behind: valence offset −0.02 eV, conduction offset −2.04 eV, dipole −2.82 eV and work of separation 1.01 J/m², with a bare ionisation energy of 6.93 eV for ZnS and N–Zn nearest across (its joined cell's furthest atom, of S, moved 2.11 Å; less sure, for a rearranged joined cell and a rearranged bare slab)", "in the same functional, on the earlier build, with ZnS ending in S, Zn₄ at 2.3 Å, in a second arrangement of those planes, which ranks 0.51 J/m² behind: valence offset +0.47 eV, conduction offset −1.55 eV, dipole −2.37 eV and work of separation 1.00 J/m², with a bare ionisation energy of 6.96 eV for ZnS and N–Zn nearest across (its joined cell's furthest atom, of S, moved 2.11 Å; less sure, for a rearranged joined cell and a rearranged bare slab)"], "bonding": "shortest distance across 2.12 Å (N–Zn, the film's atom first); contacts within 1.17 times their covalent radii and 0.7 Å of both atoms' shortest: N–Zn 6.0 per nm² at 2.12 Å, Sr–S 12.0 per nm² at 2.95–3.42 Å", "structure": {"cell_A": [[7.592, 0.0, 0.0], [-3.796, 6.575, 0.0], [0.0, 0.0, 60.48]], "symbols": "Zn S S S S Zn Zn Zn Zn S S S S Zn Zn Zn Zn S S S S Zn Zn Zn Zn S S S S Zn Zn Zn Zn S S S S Zn Zn Zn Zn S S S S Zn Zn Zn Zn S S S S Zn Zn Zn Zn S S S S Zn Zn Zn Sr Sr Sr Ga N N N Sr Sr Sr Ga N N N Sr Sr Sr Ga N N N Sr Sr Sr Ga N N N Sr Sr Sr Ga N N N Sr Sr Sr Ga N N N Sr Sr Sr Ga N N N Sr Sr Sr Ga N N N Sr Sr Sr Ga N N N", "substrate_atoms": 64, "positions_from_the_learned_potential_A": [[0.0, 2.19, 6.71], [-0.0, 0.12, 7.76], [-1.8, 3.23, 7.76], [3.79, 0.01, 7.47], [1.79, 3.24, 7.76], [1.79, 5.55, 8.38], [3.79, 2.08, 8.38], [-1.8, 5.54, 8.38], [-0.01, 2.2, 9.08], [1.89, 5.49, 10.79], [3.8, 2.19, 10.79], [-1.89, 5.48, 10.79], [0.0, 2.2, 11.25], [3.8, 6.48, 11.67], [5.61, 3.34, 11.67], [3.8, 0.0, 11.64], [1.98, 3.34, 11.67], [0.0, 0.0, 13.99], [-1.9, 3.29, 13.99], [0.0, 6.57, 13.99], [1.9, 3.29, 13.99], [5.69, 1.1, 14.77], [3.8, 4.38, 14.77], [1.9, 1.1, 14.77], [0.0, 4.38, 14.77], [5.69, 1.1, 17.1], [3.8, 4.38, 17.1], [1.9, 1.1, 17.1], [0.0, 4.38, 17.1], [0.0, 0.0, 17.88], [-1.9, 3.29, 17.88], [0.0, 6.57, 17.88], [1.9, 3.29, 17.88], [0.0, 0.0, 20.21], [-1.9, 3.29, 20.21], [0.0, 6.57, 20.21], [1.9, 3.29, 20.21], [1.9, 5.48, 20.99], [3.8, 2.19, 20.99], [-1.9, 5.48, 20.99], [0.0, 2.19, 20.99], [1.9, 5.48, 23.32], [3.8, 2.19, 23.32], [-1.9, 5.48, 23.32], [0.0, 2.19, 23.32], [0.0, 0.0, 24.1], [-1.9, 3.29, 24.1], [0.0, 6.57, 24.1], [1.9, 3.29, 24.1], [3.79, 6.57, 26.37], [-1.92, 3.37, 26.43], [0.09, 6.54, 26.43], [1.83, 3.22, 26.43], [5.75, 1.18, 27.16], [3.69, 4.39, 27.17], [1.94, 1.0, 27.16], [-0.0, 4.38, 27.32], [5.97, 1.36, 29.44], [3.41, 4.49, 29.44], [1.98, 0.71, 29.43], [-0.01, 4.38, 29.75], [5.31, 3.53, 30.15], [4.19, 0.19, 30.15], [1.85, 2.83, 30.15], [-0.84, 2.1, 53.62], [-1.57, 6.23, 53.61], [2.37, 4.8, 53.61], [3.78, 2.18, 53.77], [4.83, 3.79, 53.6], [4.66, 0.46, 53.6], [1.86, 2.28, 53.6], [4.59, 0.17, 50.98], [1.63, 2.49, 50.98], [5.12, 3.9, 50.97], [3.78, 6.57, 51.01], [2.65, 5.02, 51.0], [-0.79, 1.74, 51.0], [-1.91, 6.36, 51.0], [-0.81, 2.03, 48.3], [-1.65, 6.24, 48.29], [2.41, 4.86, 48.29], [3.78, 2.18, 48.29], [4.87, 3.75, 48.29], [4.59, 0.46, 48.3], [1.89, 2.34, 48.29], [4.58, 0.15, 45.6], [1.62, 2.51, 45.6], [5.15, 3.89, 45.6], [3.78, 6.57, 45.6], [2.69, 5.01, 45.6], [-0.82, 1.72, 45.6], [-1.91, 6.41, 45.6], [-0.81, 2.03, 42.91], [-1.65, 6.24, 42.91], [2.41, 4.86, 42.9], [3.78, 2.18, 42.91], [4.87, 3.75, 42.91], [4.59, 0.46, 42.91], [1.89, 2.34, 42.9], [4.58, 0.15, 40.21], [1.62, 2.51, 40.21], [5.15, 3.89, 40.21], [3.78, 6.57, 40.21], [2.69, 5.01, 40.21], [-0.82, 1.72, 40.21], [-1.91, 6.41, 40.21], [-0.81, 2.03, 37.52], [-1.65, 6.24, 37.52], [2.41, 4.86, 37.52], [3.78, 2.18, 37.52], [4.87, 3.75, 37.52], [4.59, 0.46, 37.52], [1.89, 2.34, 37.52], [4.57, 0.15, 34.85], [1.62, 2.52, 34.85], [5.15, 3.89, 34.85], [3.78, 6.57, 34.82], [2.68, 5.02, 34.79], [-0.81, 1.72, 34.8], [-1.92, 6.39, 34.8], [-0.68, 2.04, 32.16], [-1.71, 6.13, 32.16], [2.34, 4.97, 32.15], [3.78, 2.19, 32.22], [5.0, 3.66, 32.22], [4.45, 0.4, 32.22], [1.9, 2.5, 32.22]], "relaxed_positions_A": [[0.0, 2.19, 6.71], [-0.0, 0.12, 7.76], [-1.8, 3.23, 7.76], [3.79, 0.01, 7.47], [1.79, 3.24, 7.76], [1.79, 5.55, 8.38], [3.79, 2.08, 8.38], [-1.8, 5.54, 8.38], [-0.01, 2.2, 9.08], [1.89, 5.49, 10.79], [3.8, 2.19, 10.79], [-1.89, 5.48, 10.79], [0.0, 2.2, 11.25], [3.8, 6.48, 11.67], [5.61, 3.34, 11.67], [3.8, 0.0, 11.64], [1.98, 3.34, 11.67], [0.0, 0.0, 13.99], [-1.9, 3.29, 13.99], [0.0, 6.57, 13.99], [1.9, 3.29, 13.99], [5.69, 1.1, 14.77], [3.8, 4.38, 14.77], [1.9, 1.1, 14.77], [0.0, 4.38, 14.77], [5.69, 1.1, 17.1], [3.8, 4.38, 17.1], [1.9, 1.1, 17.1], [0.0, 4.38, 17.1], [0.0, 0.0, 17.88], [-1.9, 3.29, 17.88], [0.0, 6.57, 17.88], [1.9, 3.29, 17.88], [0.0, 0.0, 20.21], [-1.9, 3.29, 20.21], [0.0, 6.57, 20.21], [1.9, 3.29, 20.21], [1.9, 5.48, 20.99], [3.8, 2.19, 20.99], [-1.9, 5.48, 20.99], [0.0, 2.19, 20.99], [1.9, 5.48, 23.32], [3.8, 2.19, 23.32], [-1.9, 5.48, 23.32], [0.0, 2.19, 23.32], [0.0, 0.0, 24.1], [-1.9, 3.29, 24.1], [0.0, 6.57, 24.1], [1.9, 3.29, 24.1], [3.79, 6.57, 26.38], [-1.93, 3.38, 26.43], [0.09, 6.55, 26.43], [1.83, 3.22, 26.43], [5.75, 1.18, 27.16], [3.69, 4.39, 27.16], [1.94, 1.0, 27.16], [-0.0, 4.38, 27.31], [5.97, 1.38, 29.44], [3.4, 4.48, 29.44], [2.0, 0.7, 29.44], [-0.01, 4.38, 29.77], [5.3, 3.54, 30.16], [4.2, 0.2, 30.16], [1.85, 2.82, 30.16], [-0.84, 2.1, 53.64], [-1.57, 6.23, 53.63], [2.37, 4.8, 53.63], [3.78, 2.18, 53.79], [4.83, 3.8, 53.62], [4.66, 0.47, 53.62], [1.86, 2.28, 53.62], [4.6, 0.17, 51.0], [1.63, 2.49, 51.0], [5.12, 3.9, 50.99], [3.78, 6.57, 51.03], [2.66, 5.02, 51.02], [-0.79, 1.74, 51.02], [-1.91, 6.37, 51.02], [-0.81, 2.04, 48.32], [-1.64, 6.24, 48.31], [2.42, 4.86, 48.31], [3.79, 2.19, 48.31], [4.87, 3.75, 48.31], [4.59, 0.46, 48.32], [1.89, 2.35, 48.31], [4.58, 0.15, 45.62], [1.62, 2.52, 45.62], [5.15, 3.9, 45.62], [3.78, 6.57, 45.62], [2.7, 5.01, 45.62], [-0.82, 1.72, 45.62], [-1.91, 6.41, 45.62], [-0.81, 2.04, 42.93], [-1.64, 6.24, 42.93], [2.42, 4.86, 42.92], [3.79, 2.19, 42.93], [4.87, 3.75, 42.93], [4.59, 0.46, 42.93], [1.89, 2.35, 42.93], [4.58, 0.15, 40.23], [1.62, 2.52, 40.23], [5.15, 3.9, 40.23], [3.78, 6.57, 40.23], [2.7, 5.01, 40.23], [-0.82, 1.72, 40.23], [-1.91, 6.41, 40.23], [-0.81, 2.04, 37.54], [-1.64, 6.24, 37.54], [2.42, 4.86, 37.54], [3.79, 2.19, 37.54], [4.87, 3.75, 37.54], [4.59, 0.46, 37.54], [1.89, 2.35, 37.54], [4.59, 0.16, 34.86], [1.63, 2.5, 34.86], [5.14, 3.9, 34.86], [3.78, 6.57, 34.86], [2.68, 5.02, 34.84], [-0.8, 1.73, 34.84], [-1.91, 6.39, 34.84], [-0.69, 2.03, 32.16], [-1.7, 6.14, 32.16], [2.36, 4.96, 32.16], [3.79, 2.19, 32.25], [4.99, 3.67, 32.25], [4.46, 0.41, 32.25], [1.9, 2.49, 32.25]], "largest_force_eV_per_A": 0.024}, "notes_on_the_results": {"warnings": ["ZnS's bare levels, and so the dipole, are those of its partly filled plane, and may be far from a real surface's. So may the line-up, where the crystals hardly bond.", "The comparison with measurements was made on an earlier build than this pair's runs, and wasn't repeated on theirs."]}, "run_times": ["structure search with the learned potential PET-MAD and D3 (127 atoms): 364 s on 16 vCPUs (AMD EPYC).", "r²SCAN+rVV10 potentials and edges of a bulk crystal in our DFT code, 2 runs (8 to 14 atoms): 7 to 10 s each on 16 vCPUs (AMD EPYC).", "HSE06 band edges of a bulk crystal in our DFT code, 2 runs (8 to 14 atoms): 19 to 20 s each on 16 vCPUs (AMD EPYC, Intel Xeon).", "r²SCAN+rVV10 relaxation of a slab in our DFT code, 5 runs (63 to 127 atoms): 94 to 1,247 s each on 16 vCPUs (AMD EPYC, Intel Xeon).", "r²SCAN+rVV10 single point of a slab in our DFT code, 5 runs (63 to 127 atoms): 43 to 273 s each on 16 vCPUs (AMD EPYC, Intel Xeon).", "structure search with the learned potential PET-MAD and D3 (127 atoms): 243 s on 16 vCPUs (Intel Xeon).", "r²SCAN+rVV10 single point of a slab in our DFT code, 2 runs (127 atoms): 178 to 333 s each on 16 vCPUs (AMD EPYC, Intel Xeon).", "r²SCAN+rVV10 single point of a slab in our DFT code, 3 runs (63 to 64 atoms): 64 to 82 s each on 8 vCPUs (AMD EPYC, Intel Xeon).", "potentials and band edges of a bulk crystal in our DFT code, in r²SCAN+rVV10, 2 runs (8 to 14 atoms): 7 s each on 16 vCPUs (Intel Xeon).", "r²SCAN+rVV10 relaxation of a slab in our DFT code (127 atoms): 488 s on 32 vCPUs (Intel Xeon).", "r²SCAN+rVV10 relaxation of a slab in our DFT code (64 atoms): 53 s on 16 vCPUs (Intel Xeon).", "energies of bare slabs, with their faces cut and relaxed, in the learned potential PET-MAD with D3 (64 atoms): 37 s on 4 vCPUs (Intel Xeon).", "HSE06 band edges of ZnS, at listed points and over the zone, in our DFT code (8 atoms): 13 s on 16 vCPUs (AMD EPYC).", "HSE06 band edges of Sr₃GaN₃, at listed points and over the zone, in our DFT code (14 atoms): 18 s on 16 vCPUs (Intel Xeon)."]}